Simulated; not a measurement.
{"formula": "Y3Ru2Si3", "space_group": "Cmcm", "property": "Bader charges", "method": {"name": "r²SCAN, with Bader's analysis of the density", "program": "our DFT code", "known_error": "In our tests on over 100 crystals, our DFT code's and VASP's mean charges of an element differed by 0.01 e in the median, and by about 0.3 e at most, in perchlorates, where our DFT code's match a calculation with all the electrons."}, "notes": ["Sites are numbered by element in the order of the structure's list, and are given only where an element's atoms differ by 0.05 e or more.", "A Bader charge is not an oxidation state: in a salt it's usually smaller, and in an alloy it also counts how the atoms share the space.", "Our own script averages the atoms' charges, and gives any maximum of the density on a bond between two like atoms of a non-metal or metalloid to those atoms.", "Electrons between the atoms, as in an electride, count as an atom's unless the density has a maximum there."], "structure": {"cell": {"a": 4.171, "b": 10.724, "c": 13.792}, "sites": [["Y", "4c", 0, 0.1412, 0.25], ["Y", "8f", 0, 0.422, 0.1136], ["Ru", "8f", 0, 0.2865, 0.5805], ["Si", "4c", 0, 0.8278, 0.25], ["Si", "8f", 0, 0.121, 0.0389]], "relaxed_in": "r²SCAN", "starting_structure": "a guess, made by putting other elements into a known structure and scaling its cell"}, "values": {"mean_charges_e": {"Y": 1.63, "Ru": -1.34, "Si": -0.74}, "charges_of_unlike_sites_e": {"Si1": -1.58, "Si2": -0.32}, "mean_basin_volumes_Å3": {"Y": 15.7, "Ru": 22.5, "Si": 20.7}}, "ground_state": {"method": "r²SCAN", "program": "our DFT code", "energy_above_hull_meV_per_atom": 0, "magnetic_order": "none"}, "run_times": {"this_property": ["Our DFT code, r²SCAN single point with Bader charges (16 atoms, 288 k-points): 19 s on 16 vCPUs (AMD EPYC)."]}}